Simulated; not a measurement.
{"material": "Pnma NdRhO₃(100) on Pbca HfO₂(010)", "family": "junctions of semiconductors and insulators", "design": {"substrate": "HfO2 Pbca", "film": "NdRhO3", "fit": 1}, "method": "One abrupt interface between two stoichiometric slabs in vacuum, at 0 K, with the film strained to the substrate. Indices are on the axes of each space group's standard setting. Each crystal was relaxed beforehand in r²SCAN+rVV10 in VASP. The learned potential PET-MAD ranked its faces and endings, and with D3 chose the arrangement, and but for magnetic metals and some other magnets set the film's thinning and inner displacements and each slab's far face, which DFT holds as they are. r²SCAN+rVV10 in our DFT code (PAW, 480 eV, dipole correction) relaxed up to 6 Å on each side of the interface, and the same atoms of each slab alone, for up to three pairs of endings. The values are those of the pair with the highest work of separation less the cost of its two cuts, which is the potential's less what the bare slabs gain in DFT. Band edges are those of the unstrained bulk crystals in HSE06, plus any spin–orbit shift from r²SCAN in VASP, lined up by the atoms' potentials in each slab's middle, and followed to the interface along any field there.", "check_against_measurements": {"summary": "The valence offsets were compared with published measurements on 103 pairs, whatever face was measured, and the conduction offsets on 40, many of them derived from measured gaps. They were 0.91 and 0.93 eV off (root mean square). Half of the valence offsets were within 0.38 eV, but 19 missed by over 1 eV, and the worst by 3.9 eV. Sorted afterwards, those with a face that is said to be made neutral by a partly filled plane, or with a warning of a field, did no better than predicting no change, and those with a gap of over 6 eV were about 1.2 eV off. The work and the dipole are unchecked. About a fifth of the library was added after this comparison: most of its magnets, ordered alloys and semimetals, every crystal of over 24 atoms, and those with Pr, Nd or a noble gas.", "properties": {"valence offset": {"bar": "missed, with a mean error in a change of 0.92 eV, against a bar of 0.35 and 1.76 for predicting no change", "least_change_taken_as_resolved": "0.95 eV"}, "conduction offset": {"bar": "missed, with a mean error in a change of 0.70 eV, against a bar of 0.35 and 1.42 for predicting no change", "least_change_taken_as_resolved": "0.95 eV"}}}, "warnings": ["The 4f electrons of Nd are held in the core, as for a trivalent atom, by pslibrary's PAW files with an added f projector that was set by agreement with VASP.", "In real NdRhO₃, 4f levels can lie inside this gap, which may then be narrower, and neither code has them.", "Nothing tests how far the two crystals would react in time, or whether this interface could be grown. Other faces, endings or oxygen contents can give very different values."], "caution": "Some of these results are doubtful; see the notes after them.", "substrate": {"formula": "HfO2", "space_group": "Pbca", "lattice_lengths_A": [5.037, 9.968, 5.214], "face": "(010)", "cells_in_the_ending": 1, "outer_planes_before_relaxing": "O₂, Hf₂ at 0.9 Å, O₂ at 1.8 Å, O₂ at 2.3 Å", "on_the_relaxed_bare_face": "each element's outermost atom lies at a depth of 0.0 Å for O and 1.0 Å for Hf", "hse06_gap_eV": 6.01, "r2scan_rvv10_gap_without_spin_orbit_coupling_eV": 4.88, "spin_orbit_coupling_included": true, "bare_ionisation_energy_eV": 8.65, "bare_electron_affinity_eV": 2.64}, "film": {"formula": "NdRhO3", "space_group": "Pnma", "lattice_lengths_A": [5.823, 7.769, 5.342], "face": "(100)", "cells_in_the_ending": 1, "outer_planes_before_relaxing": "O₂, NdO at 0.8 Å, Rh₂O at 1.2 Å, Nd at 1.6 Å", "on_the_relaxed_bare_face": "each element's outermost atom lies at a depth of 0.0 Å for O, 0.5 Å for Nd and 1.1 Å for Rh", "note": "The lattice lengths are the unstrained crystal's, and the bare levels the strained film's.", "hse06_gap_eV": 2.26, "r2scan_rvv10_gap_without_spin_orbit_coupling_eV": 0.92, "spin_orbit_coupling_included": true, "bare_ionisation_energy_eV": 5.72, "bare_electron_affinity_eV": 3.46}, "fit": "2 cells of NdRhO₃(100) on 3 of HfO₂(010), with [001] along [001], in 78.8 Å² and 304 atoms; the film is strained by −2.4% and −2.7% in the plane and +3.1% along its normal", "values": {"valence_offset_eV": 2.05, "conduction_offset_eV": -1.7, "work_of_separation_J_per_m2": 2.64, "shortest_distance_across_A": 2.0, "interface_dipole_eV": -0.88, "alignment": "straddling (type I), with the lower conduction edge in NdRhO₃ and the higher valence edge in NdRhO₃"}, "standard_errors": {}, "definitions": {"valence_offset_eV": "The film's valence edge less the substrate's.", "conduction_offset_eV": "The film's conduction edge less the substrate's.", "work_of_separation_J_per_m2": "The energy to part the interface into two relaxed slabs, with the film still strained.", "shortest_distance_across_A": "The shortest distance between an atom of the substrate and one of the film.", "interface_dipole_eV": "How far joining raises the film's levels against the substrate's, from where a common vacuum level puts them."}, "search": ["the learned potential PET-MAD, with D3's dispersion, relaxed 32 placings of 2 pairs of endings, and has a work of separation of 2.60 J/m² for this one", "HfO₂ ends, before relaxing and in one cell of its face, in O₂, Hf₂ at 0.9 Å, O₂ at 1.8 Å, O₂ at 2.3 Å", "NdRhO₃ ends, before relaxing and in one cell of its face, in O₂, NdO at 0.8 Å, Rh₂O at 1.2 Å, Nd at 1.6 Å", "the potential has no spin, and was given La in place of Nd"], "other_endings": ["in the same DFT with NdRhO₃ ending in O, O at 0.6 Å, NdO at 1.4 Å, Rh₂O at 1.8 Å (the cut goes through a plane of O₂, and leaves it partly filled, with O), which ranks 0.11 J/m² behind: valence offset +2.00 eV, conduction offset −1.74 eV, dipole −0.94 eV and work of separation 2.69 J/m², with a bare ionisation energy of 5.71 eV for NdRhO₃ and Rh–O nearest across (its joined cell's furthest atom, of O, moved 2.85 Å; less sure, for states deep in a bare slab's gap, a rearranged joined cell and a rearranged bare slab)"], "bonding": "shortest distance across 2.00 Å (Rh–O, the film's atom first); contacts within 1.17 times their covalent radii and 0.7 Å of both atoms' shortest: Rh–O 5.1 per nm² at 2.00–2.16 Å, O–Hf 6.3 per nm² at 2.06–2.15 Å, Nd–O 3.8 per nm² at 2.19–2.57 Å", "structure": {"cell_A": [[0.0, 5.214, 0.0], [-15.111, 0.0, 0.0], [0.0, 0.0, 57.6]], "symbols": "O O Hf Hf O O O O Hf Hf O O O O Hf Hf O O O O Hf Hf O O O O Hf Hf O O O O Hf Hf O O O O Hf Hf O O O O Hf Hf O O O O Hf Hf O O O O Hf Hf O O O O Hf Hf O O O O Hf Hf O O O O Hf Hf O O O O Hf Hf O O O O Hf Hf O O O O Hf Hf O O O O Hf Hf O O O O Hf Hf O O O O Hf Hf O O O O Hf Hf O O O O Hf Hf O O O O Hf Hf O O O O Hf Hf O O O O Hf Hf O O O O Nd O Rh Rh O Nd O O O O Nd O Rh Rh O Nd O O O O Nd O Rh Rh O Nd O O O O Nd O Rh Rh O Nd O O O O Nd O Rh Rh O Nd O O O O Nd O Rh Rh O Nd O O O O Nd O Rh Rh O Nd O O O O Nd O Rh Rh O Nd O O O O Nd O Rh Rh O Nd O O O O Nd O Rh Rh O Nd O O O O Nd O Rh Rh O Nd O O O O Nd O Rh Rh O Nd O O O O Nd O Rh Rh O Nd O O O O Nd O Rh Rh O Nd O O O O Nd O Rh Rh O Nd O O O O Nd O Rh Rh O Nd O O", "substrate_atoms": 144, "positions_from_the_learned_potential_A": [[-5.5, 4.41, 7.08], [-8.02, 3.42, 7.08], [-6.38, 2.94, 8.09], [-8.9, 4.88, 8.09], [-7.59, 1.2, 8.9], [-10.11, 1.41, 8.9], [-7.52, 3.92, 9.51], [-5.0, 3.9, 9.51], [-8.8, 2.38, 10.35], [-6.28, 0.23, 10.35], [-9.44, 0.66, 11.29], [-6.92, 1.95, 11.29], [-6.9, 4.57, 12.1], [-9.42, 3.25, 12.1], [-6.27, 2.79, 13.05], [-8.79, 5.03, 13.05], [-5.05, 1.24, 13.96], [-7.57, 1.36, 13.96], [-10.06, 3.97, 14.43], [-7.54, 3.85, 14.43], [-8.84, 2.42, 15.34], [-6.33, 0.18, 15.34], [-8.22, 0.64, 16.28], [-5.7, 1.96, 16.28], [-5.7, 4.57, 17.1], [-8.22, 3.25, 17.1], [-6.33, 2.79, 18.03], [-8.84, 5.03, 18.03], [-7.54, 1.24, 18.94], [-10.06, 1.36, 18.94], [-7.57, 3.97, 19.41], [-5.05, 3.85, 19.41], [-8.79, 2.42, 20.33], [-6.27, 0.18, 20.33], [-9.43, 0.64, 21.29], [-6.9, 1.95, 21.25], [-6.9, 4.53, 22.07], [-9.46, 3.23, 22.08], [-6.25, 2.74, 23.0], [-8.78, 4.98, 23.03], [-5.01, 1.26, 24.0], [-7.51, 1.29, 23.85], [-10.03, 3.91, 24.44], [-7.51, 3.74, 24.38], [-8.75, 2.3, 25.35], [-6.31, 0.11, 25.29], [-8.15, 0.46, 26.02], [-5.58, 1.73, 26.4], [-0.46, 4.41, 7.08], [-2.98, 3.42, 7.08], [-1.35, 2.94, 8.09], [-3.86, 4.88, 8.09], [-2.55, 1.2, 8.9], [-5.07, 1.41, 8.9], [-2.48, 3.92, 9.51], [-15.07, 3.9, 9.51], [-3.77, 2.38, 10.35], [-1.25, 0.23, 10.35], [-4.4, 0.66, 11.29], [-1.88, 1.95, 11.29], [-1.86, 4.57, 12.1], [-4.38, 3.25, 12.1], [-1.23, 2.79, 13.05], [-3.75, 5.03, 13.05], [-0.01, 1.24, 13.96], [-2.53, 1.36, 13.96], [-5.02, 3.97, 14.43], [-2.51, 3.85, 14.43], [-3.81, 2.42, 15.34], [-1.29, 0.18, 15.34], [-3.18, 0.64, 16.28], [-0.66, 1.96, 16.28], [-0.66, 4.57, 17.1], [-3.18, 3.25, 17.1], [-1.29, 2.79, 18.03], [-3.81, 5.03, 18.03], [-2.51, 1.24, 18.94], [-5.02, 1.36, 18.94], [-2.53, 3.97, 19.41], [-0.01, 3.85, 19.41], [-3.75, 2.42, 20.33], [-1.23, 0.18, 20.33], [-4.41, 0.67, 21.28], [-1.87, 1.98, 21.26], [-1.88, 4.64, 22.09], [-4.38, 3.27, 22.06], [-1.22, 2.86, 22.97], [-3.81, 5.03, 23.0], [-0.01, 1.34, 23.81], [-2.58, 1.44, 23.95], [-5.02, 3.94, 24.4], [-2.55, 3.89, 24.35], [-3.8, 2.51, 25.46], [-1.35, 0.28, 25.03], [-2.77, 1.12, 26.61], [-0.22, 1.22, 26.3], [-10.54, 4.41, 7.08], [-13.05, 3.42, 7.08], [-11.42, 2.94, 8.09], [-13.94, 4.88, 8.09], [-12.63, 1.2, 8.9], [-0.03, 1.41, 8.9], [-12.55, 3.92, 9.51], [-10.04, 3.9, 9.51], [-13.84, 2.38, 10.35], [-11.32, 0.23, 10.35], [-14.48, 0.66, 11.29], [-11.96, 1.95, 11.29], [-11.94, 4.57, 12.1], [-14.46, 3.25, 12.1], [-11.3, 2.79, 13.05], [-13.82, 5.03, 13.05], [-10.09, 1.24, 13.96], [-12.6, 1.36, 13.96], [-15.1, 3.97, 14.43], [-12.58, 3.85, 14.43], [-13.88, 2.42, 15.34], [-11.36, 0.18, 15.34], [-13.25, 0.64, 16.28], [-10.74, 1.96, 16.28], [-10.74, 4.57, 17.1], [-13.25, 3.25, 17.1], [-11.36, 2.79, 18.03], [-13.88, 5.03, 18.03], [-12.58, 1.24, 18.94], [-15.1, 1.36, 18.94], [-12.6, 3.97, 19.41], [-10.09, 3.85, 19.41], [-13.82, 2.42, 20.33], [-11.3, 0.18, 20.33], [-14.45, 0.66, 21.27], [-11.99, 1.92, 21.35], [-11.94, 4.54, 22.1], [-14.47, 3.31, 22.07], [-11.3, 2.76, 23.09], [-13.77, 5.04, 23.03], [-10.07, 1.21, 24.01], [-12.58, 1.27, 24.17], [-0.01, 4.0, 24.47], [-12.56, 3.83, 24.46], [-13.84, 2.4, 25.47], [-11.24, 0.12, 25.46], [-12.89, 1.18, 26.82], [-10.39, 1.71, 26.45], [-2.42, 1.65, 50.52], [-13.99, 1.65, 50.52], [-4.42, 2.71, 49.96], [-0.65, 4.78, 49.73], [-13.94, 0.1, 49.34], [-2.47, 0.09, 49.34], [-4.43, 0.55, 49.14], [-0.65, 2.46, 49.16], [-2.89, 3.49, 48.23], [-5.97, 3.49, 48.22], [-2.21, 0.86, 47.49], [-14.19, 0.86, 47.49], [-4.43, 4.97, 46.85], [-0.65, 3.09, 46.77], [-13.88, 2.55, 46.41], [-2.53, 2.55, 46.41], [-4.43, 2.0, 46.1], [-0.65, 0.07, 45.89], [-2.88, 4.24, 45.17], [-5.97, 4.2, 45.16], [-2.19, 1.59, 44.53], [-14.22, 1.64, 44.52], [-4.41, 2.7, 43.81], [-0.63, 4.59, 43.62], [-13.86, 5.15, 43.34], [-2.53, 5.15, 43.34], [-4.43, 0.5, 43.06], [-0.65, 2.38, 42.87], [-2.87, 3.5, 42.15], [-5.96, 3.46, 42.17], [-2.18, 0.85, 41.51], [-14.21, 0.9, 41.53], [-4.43, 4.99, 40.81], [-0.66, 3.11, 40.62], [-13.86, 2.55, 40.34], [-2.53, 2.55, 40.34], [-4.41, 1.99, 40.06], [-0.63, 0.1, 39.87], [-2.88, 4.24, 39.16], [-5.97, 4.2, 39.15], [-2.19, 1.59, 38.52], [-14.22, 1.64, 38.51], [-4.41, 2.7, 37.81], [-0.63, 4.59, 37.61], [-13.86, 5.15, 37.33], [-2.53, 5.15, 37.34], [-4.43, 0.5, 37.06], [-0.65, 2.38, 36.87], [-2.87, 3.5, 36.15], [-5.96, 3.46, 36.16], [-2.18, 0.85, 35.51], [-14.21, 0.9, 35.52], [-4.43, 4.99, 34.8], [-0.66, 3.11, 34.61], [-13.86, 2.55, 34.33], [-2.53, 2.55, 34.33], [-4.41, 1.99, 34.06], [-0.63, 0.1, 33.86], [-2.88, 4.24, 33.16], [-5.97, 4.2, 33.15], [-2.23, 1.61, 32.51], [-14.18, 1.62, 32.52], [-4.45, 2.68, 31.62], [-0.66, 4.57, 31.58], [-13.89, 5.13, 31.39], [-2.54, 5.12, 31.34], [-4.42, 0.4, 30.97], [-0.66, 2.34, 30.86], [-2.74, 3.48, 30.09], [-6.25, 3.57, 30.02], [-2.15, 0.78, 29.54], [-14.19, 0.81, 29.62], [-4.37, 5.04, 28.59], [-0.6, 2.75, 28.4], [-13.69, 2.37, 28.39], [-2.6, 2.36, 28.31], [-4.47, 2.21, 28.85], [-0.56, 5.01, 28.16], [-2.99, 3.74, 26.93], [-6.01, 4.28, 27.04], [-9.98, 1.65, 50.52], [-6.43, 1.65, 50.52], [-11.98, 2.71, 49.96], [-8.2, 4.78, 49.73], [-6.38, 0.1, 49.34], [-10.03, 0.09, 49.34], [-11.98, 0.55, 49.14], [-8.2, 2.46, 49.16], [-10.44, 3.49, 48.23], [-13.52, 3.49, 48.22], [-9.77, 0.86, 47.49], [-6.64, 0.86, 47.49], [-11.98, 4.97, 46.85], [-8.21, 3.09, 46.77], [-6.32, 2.55, 46.41], [-10.09, 2.55, 46.41], [-11.98, 2.0, 46.1], [-8.2, 0.07, 45.89], [-10.44, 4.24, 45.17], [-13.53, 4.2, 45.16], [-9.74, 1.59, 44.53], [-6.66, 1.64, 44.52], [-11.97, 2.7, 43.81], [-8.19, 4.59, 43.62], [-6.31, 5.15, 43.34], [-10.09, 5.15, 43.34], [-11.99, 0.5, 43.06], [-8.21, 2.38, 42.87], [-10.43, 3.5, 42.15], [-13.51, 3.46, 42.17], [-9.74, 0.85, 41.51], [-6.65, 0.9, 41.53], [-11.98, 4.99, 40.81], [-8.21, 3.11, 40.62], [-6.31, 2.55, 40.34], [-10.09, 2.55, 40.34], [-11.96, 1.99, 40.06], [-8.19, 0.1, 39.87], [-10.44, 4.24, 39.16], [-13.53, 4.2, 39.15], [-9.74, 1.59, 38.52], [-6.66, 1.64, 38.51], [-11.97, 2.7, 37.81], [-8.19, 4.59, 37.61], [-6.31, 5.15, 37.33], [-10.09, 5.15, 37.34], [-11.99, 0.5, 37.06], [-8.21, 2.38, 36.87], [-10.43, 3.5, 36.15], [-13.51, 3.46, 36.16], [-9.74, 0.85, 35.51], [-6.65, 0.9, 35.52], [-11.98, 4.99, 34.8], [-8.21, 3.11, 34.61], [-6.31, 2.55, 34.33], [-10.09, 2.55, 34.33], [-11.96, 1.99, 34.06], [-8.19, 0.1, 33.86], [-10.44, 4.24, 33.16], [-13.53, 4.2, 33.15], [-9.73, 1.65, 32.52], [-6.63, 1.63, 32.5], [-11.94, 2.69, 31.67], [-8.19, 4.63, 31.55], [-6.32, 5.18, 31.29], [-10.06, 5.2, 31.35], [-11.98, 0.42, 31.13], [-8.18, 2.37, 30.84], [-10.13, 3.59, 30.09], [-13.71, 3.49, 30.17], [-9.75, 0.97, 29.49], [-6.67, 0.94, 29.41], [-12.04, 5.01, 28.8], [-8.22, 2.74, 27.38], [-6.23, 2.58, 28.13], [-10.17, 2.6, 28.23], [-11.89, 2.26, 29.03], [-8.27, 5.01, 28.15], [-10.58, 4.28, 27.11], [-13.62, 3.79, 27.01]], "relaxed_positions_A": [[-5.5, 4.41, 7.08], [-8.02, 3.42, 7.08], [-6.38, 2.94, 8.09], [-8.9, 4.88, 8.09], [-7.59, 1.2, 8.9], [-10.11, 1.41, 8.9], [-7.52, 3.92, 9.51], [-5.0, 3.9, 9.51], [-8.8, 2.38, 10.35], [-6.28, 0.23, 10.35], [-9.44, 0.66, 11.29], [-6.92, 1.95, 11.29], [-6.9, 4.57, 12.1], [-9.42, 3.25, 12.1], [-6.27, 2.79, 13.05], [-8.79, 5.03, 13.05], [-5.05, 1.24, 13.96], [-7.57, 1.36, 13.96], [-10.06, 3.97, 14.43], [-7.54, 3.85, 14.43], [-8.84, 2.42, 15.34], [-6.33, 0.18, 15.34], [-8.22, 0.64, 16.28], [-5.7, 1.96, 16.28], [-5.7, 4.57, 17.1], [-8.22, 3.25, 17.1], [-6.33, 2.79, 18.03], [-8.84, 5.03, 18.03], [-7.54, 1.24, 18.94], [-10.06, 1.36, 18.94], [-7.57, 3.97, 19.41], [-5.05, 3.85, 19.41], [-8.79, 2.42, 20.33], [-6.27, 0.18, 20.33], [-9.42, 0.64, 21.28], [-6.88, 1.96, 21.23], [-6.88, 4.54, 22.07], [-9.44, 3.23, 22.08], [-6.25, 2.75, 23.0], [-8.78, 4.99, 23.04], [-5.01, 1.26, 23.97], [-7.52, 1.31, 23.83], [-10.04, 3.93, 24.44], [-7.51, 3.76, 24.37], [-8.75, 2.33, 25.33], [-6.3, 0.13, 25.28], [-8.16, 0.48, 25.99], [-5.63, 1.79, 26.33], [-0.46, 4.41, 7.08], [-2.98, 3.42, 7.08], [-1.35, 2.94, 8.09], [-3.86, 4.88, 8.09], [-2.55, 1.2, 8.9], [-5.07, 1.41, 8.9], [-2.48, 3.92, 9.51], [-15.07, 3.9, 9.51], [-3.77, 2.38, 10.35], [-1.25, 0.23, 10.35], [-4.4, 0.66, 11.29], [-1.88, 1.95, 11.29], [-1.86, 4.57, 12.1], [-4.38, 3.25, 12.1], [-1.23, 2.79, 13.05], [-3.75, 5.03, 13.05], [-0.01, 1.24, 13.96], [-2.53, 1.36, 13.96], [-5.02, 3.97, 14.43], [-2.51, 3.85, 14.43], [-3.81, 2.42, 15.34], [-1.29, 0.18, 15.34], [-3.18, 0.64, 16.28], [-0.66, 1.96, 16.28], [-0.66, 4.57, 17.1], [-3.18, 3.25, 17.1], [-1.29, 2.79, 18.03], [-3.81, 5.03, 18.03], [-2.51, 1.24, 18.94], [-5.02, 1.36, 18.94], [-2.53, 3.97, 19.41], [-0.01, 3.85, 19.41], [-3.75, 2.42, 20.33], [-1.23, 0.18, 20.33], [-4.38, 0.66, 21.25], [-1.85, 2.0, 21.24], [-1.86, 4.65, 22.1], [-4.37, 3.26, 22.05], [-1.23, 2.85, 22.96], [-3.81, 5.03, 22.99], [-0.03, 1.32, 23.78], [-2.59, 1.44, 23.91], [-5.02, 3.95, 24.38], [-2.56, 3.88, 24.34], [-3.8, 2.53, 25.48], [-1.37, 0.29, 24.99], [-2.76, 1.13, 26.54], [-0.21, 1.18, 26.26], [-10.54, 4.41, 7.08], [-13.05, 3.42, 7.08], [-11.42, 2.94, 8.09], [-13.94, 4.88, 8.09], [-12.63, 1.2, 8.9], [-0.03, 1.41, 8.9], [-12.55, 3.92, 9.51], [-10.04, 3.9, 9.51], [-13.84, 2.38, 10.35], [-11.32, 0.23, 10.35], [-14.48, 0.66, 11.29], [-11.96, 1.95, 11.29], [-11.94, 4.57, 12.1], [-14.46, 3.25, 12.1], [-11.3, 2.79, 13.05], [-13.82, 5.03, 13.05], [-10.09, 1.24, 13.96], [-12.6, 1.36, 13.96], [-15.1, 3.97, 14.43], [-12.58, 3.85, 14.43], [-13.88, 2.42, 15.34], [-11.36, 0.18, 15.34], [-13.25, 0.64, 16.28], [-10.74, 1.96, 16.28], [-10.74, 4.57, 17.1], [-13.25, 3.25, 17.1], [-11.36, 2.79, 18.03], [-13.88, 5.03, 18.03], [-12.58, 1.24, 18.94], [-15.1, 1.36, 18.94], [-12.6, 3.97, 19.41], [-10.09, 3.85, 19.41], [-13.82, 2.42, 20.33], [-11.3, 0.18, 20.33], [-14.43, 0.65, 21.26], [-11.97, 1.93, 21.33], [-11.92, 4.55, 22.1], [-14.46, 3.31, 22.07], [-11.3, 2.76, 23.09], [-13.77, 5.03, 23.04], [-10.07, 1.22, 24.0], [-12.59, 1.29, 24.14], [-0.01, 3.99, 24.46], [-12.56, 3.83, 24.45], [-13.83, 2.4, 25.49], [-11.26, 0.13, 25.48], [-12.86, 1.14, 26.78], [-10.39, 1.74, 26.42], [-2.42, 1.61, 50.4], [-13.98, 1.61, 50.4], [-4.42, 2.67, 49.85], [-0.64, 4.74, 49.62], [-13.94, 0.06, 49.23], [-2.47, 0.06, 49.23], [-4.42, 0.51, 49.03], [-0.64, 2.43, 49.04], [-2.88, 3.46, 48.11], [-5.96, 3.46, 48.11], [-2.21, 0.83, 47.38], [-14.19, 0.82, 47.38], [-4.42, 4.94, 46.73], [-0.65, 3.06, 46.66], [-13.88, 2.51, 46.29], [-2.53, 2.52, 46.3], [-4.42, 1.96, 45.99], [-0.64, 0.03, 45.78], [-2.88, 4.2, 45.05], [-5.97, 4.16, 45.04], [-2.18, 1.55, 44.41], [-14.21, 1.6, 44.4], [-4.41, 2.67, 43.69], [-0.63, 4.55, 43.5], [-13.86, 5.12, 43.22], [-2.53, 5.11, 43.22], [-4.43, 0.46, 42.95], [-0.65, 2.35, 42.75], [-2.87, 3.47, 42.04], [-5.95, 3.42, 42.05], [-2.18, 0.81, 41.39], [-14.2, 0.86, 41.41], [-4.42, 4.96, 40.69], [-0.65, 3.07, 40.5], [-13.86, 2.51, 40.22], [-2.53, 2.51, 40.22], [-4.4, 1.95, 39.95], [-0.63, 0.06, 39.75], [-2.88, 4.2, 39.05], [-5.97, 4.16, 39.04], [-2.18, 1.55, 38.41], [-14.21, 1.6, 38.4], [-4.41, 2.67, 37.69], [-0.63, 4.55, 37.5], [-13.86, 5.12, 37.22], [-2.53, 5.11, 37.22], [-4.43, 0.46, 36.94], [-0.65, 2.35, 36.75], [-2.87, 3.47, 36.03], [-5.95, 3.42, 36.05], [-2.18, 0.81, 35.39], [-14.2, 0.86, 35.41], [-4.42, 4.96, 34.69], [-0.65, 3.07, 34.5], [-13.86, 2.51, 34.22], [-2.53, 2.51, 34.22], [-4.4, 1.95, 33.94], [-0.63, 0.06, 33.75], [-2.88, 4.2, 33.04], [-5.97, 4.16, 33.03], [-2.17, 1.57, 32.41], [-14.24, 1.58, 32.43], [-4.44, 2.63, 31.61], [-0.65, 4.49, 31.49], [-13.89, 5.09, 31.31], [-2.52, 5.09, 31.26], [-4.41, 0.41, 30.95], [-0.66, 2.31, 30.76], [-2.79, 3.43, 30.06], [-6.14, 3.51, 30.02], [-2.12, 0.74, 29.46], [-14.21, 0.76, 29.54], [-4.36, 5.0, 28.63], [-0.6, 2.76, 28.35], [-13.68, 2.36, 28.37], [-2.59, 2.36, 28.27], [-4.46, 2.11, 28.75], [-0.54, 5.02, 28.08], [-2.99, 3.79, 26.93], [-5.99, 4.33, 27.06], [-9.97, 1.61, 50.4], [-6.43, 1.61, 50.4], [-11.97, 2.67, 49.85], [-8.2, 4.74, 49.62], [-6.38, 0.06, 49.23], [-10.02, 0.06, 49.23], [-11.98, 0.51, 49.03], [-8.2, 2.43, 49.04], [-10.44, 3.46, 48.11], [-13.52, 3.46, 48.11], [-9.77, 0.83, 47.38], [-6.63, 0.82, 47.38], [-11.98, 4.94, 46.73], [-8.2, 3.06, 46.66], [-6.32, 2.51, 46.29], [-10.08, 2.52, 46.3], [-11.98, 1.96, 45.99], [-8.2, 0.03, 45.78], [-10.43, 4.2, 45.05], [-13.52, 4.16, 45.04], [-9.74, 1.55, 44.41], [-6.65, 1.6, 44.4], [-11.96, 2.67, 43.69], [-8.18, 4.55, 43.5], [-6.3, 5.12, 43.22], [-10.08, 5.11, 43.22], [-11.98, 0.46, 42.95], [-8.2, 2.35, 42.75], [-10.42, 3.47, 42.04], [-13.51, 3.42, 42.05], [-9.73, 0.81, 41.39], [-6.65, 0.86, 41.41], [-11.98, 4.96, 40.69], [-8.21, 3.07, 40.5], [-6.3, 2.51, 40.22], [-10.08, 2.51, 40.22], [-11.96, 1.95, 39.95], [-8.18, 0.06, 39.75], [-10.43, 4.2, 39.05], [-13.52, 4.16, 39.04], [-9.74, 1.55, 38.41], [-6.65, 1.6, 38.4], [-11.96, 2.67, 37.69], [-8.18, 4.55, 37.5], [-6.3, 5.12, 37.22], [-10.08, 5.11, 37.22], [-11.98, 0.46, 36.94], [-8.2, 2.35, 36.75], [-10.42, 3.47, 36.03], [-13.51, 3.42, 36.05], [-9.73, 0.81, 35.39], [-6.65, 0.86, 35.41], [-11.98, 4.96, 34.69], [-8.21, 3.07, 34.5], [-6.3, 2.51, 34.22], [-10.08, 2.51, 34.22], [-11.96, 1.95, 33.94], [-8.18, 0.06, 33.75], [-10.43, 4.2, 33.04], [-13.52, 4.16, 33.03], [-9.67, 1.61, 32.43], [-6.67, 1.59, 32.41], [-11.94, 2.65, 31.63], [-8.19, 4.56, 31.46], [-6.32, 5.14, 31.22], [-10.05, 5.17, 31.27], [-11.98, 0.41, 31.08], [-8.17, 2.34, 30.75], [-10.21, 3.53, 30.09], [-13.66, 3.45, 30.13], [-9.71, 0.93, 29.43], [-6.69, 0.91, 29.37], [-12.03, 5.0, 28.79], [-8.21, 2.78, 27.36], [-6.22, 2.59, 28.1], [-10.17, 2.6, 28.21], [-11.88, 2.17, 28.98], [-8.26, 5.01, 28.07], [-10.55, 4.32, 27.12], [-13.56, 3.81, 27.02]], "largest_force_eV_per_A": 0.031}, "notes_on_the_results": {"warnings": ["Alone, the slab of NdRhO₃ has states deep in its gap, as a face that isn't fully reconstructed does. Its bare levels, the dipole and the work may therefore be far from a real surface's, and so may the line-up where the crystals hardly bond.", "The joined cell has next to no gap in r²SCAN, so the offsets depend on how the states there are filled."]}, "run_times": ["structure search with the learned potential PET-MAD and D3 (304 atoms): 911 s on 16 vCPUs (AMD EPYC).", "r²SCAN+rVV10 potentials and edges of a bulk crystal in our DFT code, 2 runs (20 to 24 atoms): 7 to 12 s each on 16 vCPUs (AMD EPYC, Intel Xeon).", "HSE06 band edges of a bulk crystal in our DFT code (24 atoms): 25 s on 60 vCPUs (AMD EPYC).", "HSE06 band edges of a bulk crystal in our DFT code (20 atoms): 101 s on 60 vCPUs (Intel Xeon).", "r²SCAN+rVV10 relaxation of a slab in our DFT code, 2 runs (304 atoms): 1,087 to 1,395 s each on 60 vCPUs (AMD EPYC).", "r²SCAN+rVV10 single point of a slab in our DFT code, 2 runs (304 atoms): 293 to 306 s each on 60 vCPUs (AMD EPYC).", "r²SCAN+rVV10 relaxation of a slab in our DFT code, 3 runs (144 to 160 atoms): 346 to 494 s each on 16 vCPUs (AMD EPYC, Intel Xeon).", "r²SCAN+rVV10 single point of a slab in our DFT code, 3 runs (144 to 160 atoms): 130 to 157 s each on 16 vCPUs (AMD EPYC, Intel Xeon)."]}